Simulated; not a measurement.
{"series": "On fluorinated β-Ga₂O₃(010), with 11.6 F per nm², one Ga atom takes one CH₃CN after another", "what_changes": "their number", "about": "These values are gathered from the members' own records, and the series may have further members that aren't given here. A pair of members is compared in the methods that have both. The methods disagree on it if two put it in opposite orders, each by more than any stated margin, and it's otherwise too close to tell if one is within that margin. Signs are counted likewise. A percentage is null where the mean size is within the margin. Agreement between methods doesn't show that they're right.", "quantities": [{"quantity": "the energy to take up the last ligand, in eV", "methods_and_checks": ["A model of a step in thermal atomic layer etching. Materials and reagents are varied systematically, so this pair needn't be a known or workable etch. Each value is the energy of its equation's right side less the left, so a large positive one is a very unfavourable step. What isn't in square brackets is a gas. Each gas is the one written molecule, though some would condense or form dimers, as those of Al and Ga do strongly. Plane-wave PAW DFT, with no zero-point terms. Learned potentials proposed the structures, r²SCAN+rVV10 converged them, and any other method is a single point on those. RPBE has no dispersion term, so can put a state that dispersion binds, as it does a large adsorbed molecule, far too high. This sort of step hasn't been checked against measurements on surfaces. With two or more ligands on the atom, one search alone can miss a far lower form. "], "members": [{"member": "1", "note": "[surface] + CH₃CN → [Ga with 1 CH₃CN]. The whole face can rebuild to a lower form.", "r²SCAN+rVV10": -1.55, "HSE06-D3(BJ)": -1.5, "rev-vdW-DF2": -1.35, "RPBE": -0.73, "ωB97M-V": -1.48}, {"member": "2", "note": "[Ga with 1 CH₃CN] + CH₃CN → [Ga with 2 CH₃CN]. With 2 CH₃CN, 1 of the surface's own F has gone to a new site, and that state's energy includes this, on which the methods can differ much. By a learned potential, the surface with 2 CH₃CN on its Ga atom is metastable by about 0.8 eV. The whole face can rebuild to a lower form.", "r²SCAN+rVV10": -0.39, "HSE06-D3(BJ)": -0.33, "rev-vdW-DF2": -0.18, "RPBE": 0.7, "ωB97M-V": -0.3}], "agreement": {"margin": 0.03, "all methods but RPBE": {"on_each_member's_sign": {"agree": 2, "disagree": 0}, "on_each_pair's_order": {"agree": 1, "disagree": 0}}, "all methods": {"on_each_member's_sign": {"agree": 1, "disagree": 1}, "on_each_pair's_order": {"agree": 1, "disagree": 0}}, "HSE06-D3(BJ) against r²SCAN+rVV10": {"on_each_member's_sign": {"agree": 2, "disagree": 0}, "on_each_pair's_order": {"agree": 1, "disagree": 0}, "mean_difference": 0.055, "mean_absolute_difference_as_percent_of_the_mean_size": 5.7, "mean_absolute_difference_in_changes_between_members_as_percent_of_their_mean_size": 0.9}, "rev-vdW-DF2 against r²SCAN+rVV10": {"on_each_member's_sign": {"agree": 2, "disagree": 0}, "on_each_pair's_order": {"agree": 1, "disagree": 0}, "mean_difference": 0.205, "mean_absolute_difference_as_percent_of_the_mean_size": 21.1, "mean_absolute_difference_in_changes_between_members_as_percent_of_their_mean_size": 0.9}, "ωB97M-V against r²SCAN+rVV10": {"on_each_member's_sign": {"agree": 2, "disagree": 0}, "on_each_pair's_order": {"agree": 1, "disagree": 0}, "mean_difference": 0.08, "mean_absolute_difference_as_percent_of_the_mean_size": 8.2, "mean_absolute_difference_in_changes_between_members_as_percent_of_their_mean_size": 1.7}, "RPBE against r²SCAN+rVV10": {"on_each_member's_sign": {"agree": 1, "disagree": 1}, "on_each_pair's_order": {"agree": 1, "disagree": 0}, "mean_difference": 0.955, "mean_absolute_difference_as_percent_of_the_mean_size": 98.5, "mean_absolute_difference_in_changes_between_members_as_percent_of_their_mean_size": 23.3}}}, {"quantity": "the energy for the atom to leave with its ligands, in eV", "methods_and_checks": ["A model of a step in thermal atomic layer etching. Materials and reagents are varied systematically, so this pair needn't be a known or workable etch. Each value is the energy of its equation's right side less the left, so a large positive one is a very unfavourable step. What isn't in square brackets is a gas. Each gas is the one written molecule, though some would condense or form dimers, as those of Al and Ga do strongly. Plane-wave PAW DFT, with no zero-point terms. Learned potentials proposed the structures, r²SCAN+rVV10 converged them, and any other method is a single point on those. RPBE has no dispersion term, so can put a state that dispersion binds, as it does a large adsorbed molecule, far too high. This sort of step hasn't been checked against measurements on surfaces. With two or more ligands on the atom, one search alone can miss a far lower form. "], "members": [{"member": "1", "note": "[Ga with 1 CH₃CN] → [vacancy] + GaF₃(CH₃CN). In r²SCAN+rVV10 the vacancy can heal by 1.2 eV. The whole face can rebuild to a lower form.", "r²SCAN+rVV10": 5.25, "HSE06-D3(BJ)": 4.65, "rev-vdW-DF2": 4.23, "RPBE": 2.07, "ωB97M-V": 5.19}, {"member": "2", "note": "[Ga with 2 CH₃CN] → [vacancy] + GaF₃(CH₃CN)₂. With 2 CH₃CN, 1 of the surface's own F has gone to a new site, and that state's energy includes this, on which the methods can differ much. By a learned potential, the surface with 2 CH₃CN on its Ga atom is metastable by about 0.8 eV. In r²SCAN+rVV10 the vacancy can heal by 1.2 eV. The whole face can rebuild to a lower form.", "r²SCAN+rVV10": 5.19, "HSE06-D3(BJ)": 4.61, "rev-vdW-DF2": 4.07, "RPBE": 1.22, "ωB97M-V": 5.07}], "agreement": {"margin": 0.03, "all methods but RPBE": {"on_each_member's_sign": {"agree": 2, "disagree": 0}, "on_each_pair's_order": {"agree": 1, "disagree": 0}}, "all methods": {"on_each_member's_sign": {"agree": 2, "disagree": 0}, "on_each_pair's_order": {"agree": 1, "disagree": 0}}, "HSE06-D3(BJ) against r²SCAN+rVV10": {"on_each_member's_sign": {"agree": 2, "disagree": 0}, "on_each_pair's_order": {"agree": 1, "disagree": 0}, "mean_difference": -0.59, "mean_absolute_difference_as_percent_of_the_mean_size": 11.3, "mean_absolute_difference_in_changes_between_members_as_percent_of_their_mean_size": 33.3}, "rev-vdW-DF2 against r²SCAN+rVV10": {"on_each_member's_sign": {"agree": 2, "disagree": 0}, "on_each_pair's_order": {"agree": 1, "disagree": 0}, "mean_difference": -1.07, "mean_absolute_difference_as_percent_of_the_mean_size": 20.5, "mean_absolute_difference_in_changes_between_members_as_percent_of_their_mean_size": 166.7}, "ωB97M-V against r²SCAN+rVV10": {"on_each_member's_sign": {"agree": 2, "disagree": 0}, "on_each_pair's_order": {"agree": 1, "disagree": 0}, "mean_difference": -0.09, "mean_absolute_difference_as_percent_of_the_mean_size": 1.7, "mean_absolute_difference_in_changes_between_members_as_percent_of_their_mean_size": 100.0}, "RPBE against r²SCAN+rVV10": {"on_each_member's_sign": {"agree": 2, "disagree": 0}, "on_each_pair's_order": {"agree": 1, "disagree": 0}, "mean_difference": -3.58, "mean_absolute_difference_as_percent_of_the_mean_size": 68.5, "mean_absolute_difference_in_changes_between_members_as_percent_of_their_mean_size": 1316.7}}}, {"quantity": "the energy of the whole removal from this site, in eV", "methods_and_checks": ["A model of a step in thermal atomic layer etching. Materials and reagents are varied systematically, so this pair needn't be a known or workable etch. Each value is the energy of its equation's right side less the left, so a large positive one is a very unfavourable step. What isn't in square brackets is a gas. Each gas is the one written molecule, though some would condense or form dimers, as those of Al and Ga do strongly. Plane-wave PAW DFT, with no zero-point terms. Learned potentials proposed the structures, r²SCAN+rVV10 converged them, and any other method is a single point on those. RPBE has no dispersion term, so can put a state that dispersion binds, as it does a large adsorbed molecule, far too high. This sort of step hasn't been checked against measurements on surfaces. With two or more ligands on the atom, one search alone can miss a far lower form. "], "members": [{"member": "1", "note": "[surface] + CH₃CN → [vacancy] + GaF₃(CH₃CN). In r²SCAN+rVV10 the vacancy can heal by 1.2 eV. The whole face can rebuild to a lower form.", "r²SCAN+rVV10": 3.7, "HSE06-D3(BJ)": 3.15, "rev-vdW-DF2": 2.89, "RPBE": 1.34, "ωB97M-V": 3.71}, {"member": "2", "note": "[surface] + 2 CH₃CN → [vacancy] + GaF₃(CH₃CN)₂. In r²SCAN+rVV10 the vacancy can heal by 1.2 eV. The whole face can rebuild to a lower form.", "r²SCAN+rVV10": 3.25, "HSE06-D3(BJ)": 2.77, "rev-vdW-DF2": 2.55, "RPBE": 1.2, "ωB97M-V": 3.3}], "agreement": {"margin": 0.03, "all methods but RPBE": {"on_each_member's_sign": {"agree": 2, "disagree": 0}, "on_each_pair's_order": {"agree": 1, "disagree": 0}}, "all methods": {"on_each_member's_sign": {"agree": 2, "disagree": 0}, "on_each_pair's_order": {"agree": 1, "disagree": 0}}, "HSE06-D3(BJ) against r²SCAN+rVV10": {"on_each_member's_sign": {"agree": 2, "disagree": 0}, "on_each_pair's_order": {"agree": 1, "disagree": 0}, "mean_difference": -0.515, "mean_absolute_difference_as_percent_of_the_mean_size": 14.8, "mean_absolute_difference_in_changes_between_members_as_percent_of_their_mean_size": 15.6}, "rev-vdW-DF2 against r²SCAN+rVV10": {"on_each_member's_sign": {"agree": 2, "disagree": 0}, "on_each_pair's_order": {"agree": 1, "disagree": 0}, "mean_difference": -0.755, "mean_absolute_difference_as_percent_of_the_mean_size": 21.7, "mean_absolute_difference_in_changes_between_members_as_percent_of_their_mean_size": 24.4}, "ωB97M-V against r²SCAN+rVV10": {"on_each_member's_sign": {"agree": 2, "disagree": 0}, "on_each_pair's_order": {"agree": 1, "disagree": 0}, "mean_difference": 0.03, "mean_absolute_difference_as_percent_of_the_mean_size": 0.9, "mean_absolute_difference_in_changes_between_members_as_percent_of_their_mean_size": 8.9}, "RPBE against r²SCAN+rVV10": {"on_each_member's_sign": {"agree": 2, "disagree": 0}, "on_each_pair's_order": {"agree": 1, "disagree": 0}, "mean_difference": -2.21, "mean_absolute_difference_as_percent_of_the_mean_size": 63.5, "mean_absolute_difference_in_changes_between_members_as_percent_of_their_mean_size": 68.9}}}]}